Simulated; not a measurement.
{"title": "N dissolved in NbC, between its sites and at its vacancies", "series": ["Light impurities in NbC, at C vacancies", "Light impurities in NbC, at Nb vacancies", "Light impurities in NbC, between the sites", "N in conducting carbides, at vacancies", "N in conducting carbides, between the sites"], "method": "Plane-wave PAW DFT in VASP 6.6.1, in a neutral periodic cell of the ideal crystal, of fixed size, with no spin–orbit coupling. The supercells have no spin, though PBEsol tested the guest's main structures for a moment. The learned potentials PET-OMat-S 1.0 and PET-MAD-S 1.6 proposed structures and shaped the optimiser's steps, and give none of the values. r²SCAN relaxed them with quicker settings: a coarse 2×2×2 k-mesh, a smearing of 0.2 eV, a cutoff of 400 eV, and softer PAW datasets, some with fewer semicore shells. Those also gave the guest's force constants, by central differences with the host held still. Its final energies are single points at 500 eV, with the recommended or harder datasets, on a 5×5×5 mesh in the coarse mesh's density (Harris's energy), extrapolated from a smearing of 0.1 eV to none. For those each structure was given any symmetry that it had within 0.1 Å, and stretched to those datasets' lattice, which was relaxed at 800 eV. r²SCAN+rVV10, PBEsol and RPBE gave single points at those structures on the coarse mesh, stretched to each one's own lattice (for r²SCAN+rVV10 only to first order, by the pressure), and take r²SCAN's correction for the mesh and its force constants. Each relaxed its own gases and elements.", "search": "Each potential relaxed the guest from starts all over the crystal and within 2.8 Å of each vacancy, and shook the lowest forms. Forms with a neighbour of another element in the vacancy, and the guest at that neighbour's site, were also sought. r²SCAN screened the unlike low ones by single points, and relaxed the likeliest. A lower form can be missed, and the guest meets no other defect or guest. Twenty random cases were searched again, harder and from another seed but with the same potentials. They gave no lower interstitial, and one trap that was 0.04 eV lower. ", "definitions": "A solution energy is that of putting one guest atom in the crystal, in the lowest form found, and is positive where that costs energy. It's static unless it has the zero-point energies, of the guest and the gas alone. At a vacancy the guest may take the empty site or lie beside it, and the removed atom joins its own pure element (diamond; body-centred cubic Nb), so those energies are lower in a crystal that is poor in that element, and the sites are not for one equilibrium. A binding energy is that gained when an interstitial guest meets a vacancy that is already there. A solubility is the guests per host atom in equilibrium with 1 bar of each named gas, for an ideal gas and guests that don't meet. Above about −2 it only says how far the guest's activity must fall for the solution to be dilute, and any compound that the guest forms with the host would cap it. Values at a temperature count the guest's own harmonic vibrations and its equivalent places, but not the host's vibrations, expansion, melting or changes of phase, which can be worth a decade or two. A relaxation volume is the defect's swelling of the crystal at a fixed shape: the rise in the cell's pressure times its volume, over the bulk modulus for an even scaling of the perfect crystal. A free crystal's can differ much where the crystal is anisotropic or its atoms shift under pressure, and a small one even in sign. The strain energy is roughly what the even swelling would release, and hasn't been taken off.", "known_errors": "We found no sound measurement for this sort of guest and host, so these values are unchecked. In tests, a still finer mesh moved solution and binding energies by up to 0.07 eV (6%) in eight cases, harder datasets at 600 eV by up to 0.04 eV (1%) in six, and a self-consistent density moved five solution energies by up to 0.03 eV (1%). Seventeen metals' vacancies were within 3% of a second program's. The fine mesh's own correction can be 0.6 eV (20 to 60%), so the other methods, which borrow it, aren't wholly independent. The cell's size wasn't tested. Relaxation volumes come from the coarse mesh, and were up to 12% off for five interstitials, and probably about 20% for copper's vacancy, though one doubtful test gave 50%.", "host": {"name": "NbC", "structure": "rock salt", "space_group": "Fm-3m (225)", "r²SCAN lattice constants, Å": [4.479, 4.479, 4.479], "r²SCAN bulk modulus, under a uniform stretch with no relaxation, GPa": 312, "supercell": "128 sites, about 13 Å or more from their images", "formation energy, eV per atom": {"r²SCAN": -0.69, "r²SCAN+rVV10": -0.7, "PBEsol": -0.64, "RPBE": -0.61}, "r²SCAN mean Bader charges, e": {"Nb": 1.81, "C": -1.81}}, "forms": {"as an interstitial": {"solution energy, eV": {"from N₂ gas": {"static": {"r²SCAN": 3.64, "r²SCAN+rVV10": 3.56, "PBEsol": 3.54, "RPBE": 4.06}, "with zero-point energies": {"r²SCAN": 3.7, "r²SCAN+rVV10": 3.62, "PBEsol": 3.54, "RPBE": 4.09}}, "from NH₃, leaving H₂": {"static": {"r²SCAN": 4.63, "r²SCAN+rVV10": 4.56, "PBEsol": 4.77, "RPBE": 4.88}, "with zero-point energies": {"r²SCAN": 4.25, "r²SCAN+rVV10": 4.17, "PBEsol": 4.34, "RPBE": 4.48}}}, "agreement": "r²SCAN, r²SCAN+rVV10, PBEsol and RPBE put the static solution energy from N₂ gas from 3.54 to 4.06 eV, a spread of 14% of r²SCAN's value.", "log₁₀ of the solubility in this form": {"under N₂": {"100 °C": {"r²SCAN": -53.1, "r²SCAN+rVV10": -51.8, "PBEsol": -50.9, "RPBE": -58.3}, "400 °C": {"r²SCAN": -30.8, "r²SCAN+rVV10": -30.1, "PBEsol": -29.6, "RPBE": -33.7}, "800 °C": {"r²SCAN": -20.4, "r²SCAN+rVV10": -20.0, "PBEsol": -19.7, "RPBE": -22.3}}, "under NH₃ and H₂": {"100 °C": {"r²SCAN": -56.3, "r²SCAN+rVV10": -55.2, "PBEsol": -57.5, "RPBE": -59.4}, "400 °C": {"r²SCAN": -30.1, "r²SCAN+rVV10": -29.4, "PBEsol": -30.7, "RPBE": -31.8}, "800 °C": {"r²SCAN": -17.7, "r²SCAN+rVV10": -17.3, "PBEsol": -18.1, "RPBE": -18.8}}}, "r²SCAN's lowest form": {"form": "The guest lies 1.03 Å from the nearest site, which is one of C.", "guest's nearest atoms' distances, Å": {"C": [1.31]}, "guest's Bader charge, e": -1.52, "guest's Bader volume, Å³": 8.3, "quanta of the guest's vibrations, meV": [81, 81, 116], "relaxation volume, Å³": 10.9, "strain energy of the fixed cell, eV": 0.08, "atoms around the guest (x y z from it, Å)": "C -0.76 -0.76 -0.76; Nb -0.66 -0.66 1.84; Nb -0.66 1.84 -0.66; Nb 1.84 -0.66 -0.66; C -0.61 1.72 1.72; C 1.72 -0.61 1.72; C 1.72 1.72 -0.61; Nb 1.69 1.69 1.69; Nb -2.97 -0.65 -0.65; Nb -0.65 -2.97 -0.65; Nb -0.65 -0.65 -2.97; C 1.66 -2.85 -0.60; C -2.85 1.66 -0.60; C 1.66 -0.60 -2.85; C -0.60 1.66 -2.85; C -2.85 -0.60 1.66; C -0.60 -2.85 1.66"}, "other low forms": [{"static energy over that form, eV": {"r²SCAN": 0.07, "r²SCAN+rVV10": 0.06, "PBEsol": -0.15, "RPBE": 0.03}, "in r²SCAN": {"form": "The guest is on a site of C, 0.21 Å from its centre. An atom of C (2.5 Å from the guest) lies off the sites, or shares one.", "guest's nearest atoms' distances, Å": {"Nb": [2.2, 2.2, 2.21, 2.37, 2.37, 2.61], "C": [2.51]}, "guest's Bader charge, e": -1.65, "guest's Bader volume, Å³": 11.1, "quanta of the guest's vibrations, meV": [48, 50, 60], "relaxation volume, Å³": 8.0, "strain energy of the fixed cell, eV": 0.04, "atoms around the guest (x y z from it, Å)": "Nb -2.20 -0.09 -0.11; Nb 0.09 2.20 -0.11; Nb 0.10 -0.10 2.21; Nb 0.19 -2.36 -0.08; Nb 2.36 -0.19 -0.08; C 1.25 -1.25 -1.78; Nb -0.11 0.11 -2.60; C 0.11 2.15 2.12; C -2.15 -0.11 2.12; C -2.15 2.15 -0.13; C 2.35 2.11 -0.14; C -2.11 -2.35 -0.14; C 2.36 -0.12 2.13; C 0.12 -2.36 2.13; C 0.28 -2.20 -2.38; C 2.20 -0.28 -2.38; C -2.21 -0.08 -2.41; C 0.08 2.21 -2.41; C 2.47 -2.47 -0.06"}}]}, "at the C vacancy": {"lone vacancy's formation energy, eV": {"r²SCAN": 0.19, "RPBE": 0.03}, "solution energy, with the making of the vacancy, eV": {"from N₂ gas": {"static": {"r²SCAN": -1.0, "r²SCAN+rVV10": -1.13, "PBEsol": -1.08, "RPBE": -0.42}, "with zero-point energies": {"r²SCAN": -1.0, "r²SCAN+rVV10": -1.13, "PBEsol": -1.08, "RPBE": -0.42}}, "from NH₃, leaving H₂": {"static": {"r²SCAN": -0.01, "r²SCAN+rVV10": -0.13, "PBEsol": 0.15, "RPBE": 0.4}, "with zero-point energies": {"r²SCAN": -0.45, "r²SCAN+rVV10": -0.58, "PBEsol": -0.29, "RPBE": -0.03}}}, "binding energy, eV": {"static": {"r²SCAN": 4.83, "r²SCAN+rVV10": 4.96, "PBEsol": 4.76, "RPBE": 4.51}, "with zero-point energies": {"r²SCAN": 4.89, "r²SCAN+rVV10": 5.02, "PBEsol": 4.77, "RPBE": 4.54}}, "log₁₀ of the vacancies per host atom that would trap half of the guests": {"100 °C": {"r²SCAN": -65.1, "r²SCAN+rVV10": -66.6, "PBEsol": -63.3, "RPBE": -60.3}, "400 °C": {"r²SCAN": -35.6, "r²SCAN+rVV10": -36.5, "PBEsol": -34.6, "RPBE": -32.9}, "800 °C": {"r²SCAN": -21.9, "r²SCAN+rVV10": -22.5, "PBEsol": -21.3, "RPBE": -20.3}}, "in r²SCAN": {"form": "The guest is on a site of C, 0.0 Å from its centre.", "guest's nearest atoms' distances, Å": {"Nb": [2.32, 2.32, 2.32, 2.32, 2.32, 2.32]}, "guest's Bader charge, e": -1.71, "guest's Bader volume, Å³": 11.6, "quanta of the guest's vibrations, meV": [50, 50, 50], "relaxation volume, Å³": -0.6, "strain energy of the fixed cell, eV": 0.0, "atoms around the guest (x y z from it, Å)": "Nb -2.32 0.00 0.00; Nb 0.00 -2.32 0.00; Nb 0.00 0.00 2.32; Nb 0.00 0.00 -2.32; Nb 0.00 2.32 0.00; Nb 2.32 0.00 0.00; C 0.00 2.25 2.25; C 0.00 -2.25 -2.25; C 2.25 0.00 2.25; C 2.25 -2.25 0.00; C -2.25 0.00 -2.25; C -2.25 2.25 0.00; C 2.25 2.25 0.00; C 2.25 0.00 -2.25; C 0.00 2.25 -2.25; C -2.25 -2.25 0.00; C -2.25 0.00 2.25; C 0.00 -2.25 2.25"}}, "at the Nb vacancy": {"lone vacancy's formation energy, eV": {"r²SCAN": 4.51, "r²SCAN+rVV10": 4.71, "PBEsol": 5.09, "RPBE": 4.35}, "solution energy, with the making of the vacancy, eV": {"from N₂ gas": {"static": {"r²SCAN": 4.53, "r²SCAN+rVV10": 4.52, "PBEsol": 4.47, "RPBE": 4.66}, "with zero-point energies": {"r²SCAN": 4.53, "r²SCAN+rVV10": 4.53, "PBEsol": 4.48, "RPBE": 4.67}}, "from NH₃, leaving H₂": {"static": {"r²SCAN": 5.52, "r²SCAN+rVV10": 5.52, "PBEsol": 5.7, "RPBE": 5.48}, "with zero-point energies": {"r²SCAN": 5.08, "r²SCAN+rVV10": 5.08, "PBEsol": 5.27, "RPBE": 5.06}}}, "binding energy, eV": {"static": {"r²SCAN": 3.62, "r²SCAN+rVV10": 3.75, "PBEsol": 4.16, "RPBE": 3.74}, "with zero-point energies": {"r²SCAN": 3.68, "r²SCAN+rVV10": 3.8, "PBEsol": 4.16, "RPBE": 3.77}}, "agreement": "r²SCAN, r²SCAN+rVV10, PBEsol and RPBE put the static binding energy from 3.62 to 4.16 eV, a spread of 15% of r²SCAN's value.", "log₁₀ of the vacancies per host atom that would trap half of the guests": {"100 °C": {"r²SCAN": -50.0, "r²SCAN+rVV10": -51.6, "PBEsol": -56.5, "RPBE": -51.2}, "400 °C": {"r²SCAN": -27.8, "r²SCAN+rVV10": -28.7, "PBEsol": -31.4, "RPBE": -28.5}, "800 °C": {"r²SCAN": -17.5, "r²SCAN+rVV10": -18.1, "PBEsol": -19.8, "RPBE": -18.0}}, "in r²SCAN": {"form": "The guest is on a site of C, 0.13 Å from its centre. Site with no atom of its own within 0.7 Å: Nb (2.4 Å from the guest). An atom of C (3.0 Å from the guest) lies off the sites, or shares one.", "guest's nearest atoms' distances, Å": {"Nb": [2.19, 2.25, 2.25, 2.29, 2.29]}, "guest's Bader charge, e": -1.6, "guest's Bader volume, Å³": 11.8, "quanta of the guest's vibrations, meV": [52, 54, 55], "relaxation volume, Å³": -3.6, "strain energy of the fixed cell, eV": 0.01, "atoms around the guest (x y z from it, Å)": "Nb 2.19 -0.01 -0.01; Nb -0.20 -0.02 2.24; Nb -0.20 2.24 -0.02; Nb -0.14 -2.28 -0.01; Nb -0.14 -0.01 -2.28; C -2.38 -0.04 -1.86; C -2.38 -1.86 -0.04; C -2.93 -0.58 -0.58; C 2.13 -0.02 2.23; C 2.13 2.23 -0.02; C 2.12 -2.27 -0.02; C 2.12 -0.02 -2.27; C -0.13 2.23 2.23; C -0.13 2.23 -2.26; C -0.13 -2.26 2.23; C -0.13 -2.27 -2.27; C -2.37 2.29 -0.01; C -2.37 -0.01 2.29"}}}, "run_times": ["a perfect crystal, relaxed in r²SCAN in VASP, 4 runs (1 to 2 atoms): 56 to 140 s each on 32 vCPUs (AMD EPYC, Intel Xeon).", "a perfect crystal, relaxed in PBEsol in VASP, 3 runs (1 to 2 atoms): 43 to 53 s each on 32 vCPUs (AMD EPYC, Intel Xeon).", "a perfect crystal, relaxed in RPBE in VASP, 3 runs (1 to 2 atoms): 35 to 64 s each on 32 vCPUs (AMD EPYC, Intel Xeon).", "a perfect crystal, relaxed in r²SCAN+rVV10 in VASP, 3 runs (1 to 2 atoms): 68 to 127 s each on 32 vCPUs (AMD EPYC).", "a reference gas, relaxed in r²SCAN in VASP, with its vibrations, 3 runs (2 to 4 atoms): 197 to 542 s each on 16 vCPUs (AMD EPYC).", "a reference gas, relaxed in PBEsol in VASP, with its vibrations, 3 runs (2 to 4 atoms): 131 to 211 s each on 16 vCPUs (AMD EPYC).", "a reference gas, relaxed in RPBE in VASP, with its vibrations, 3 runs (2 to 4 atoms): 90 to 210 s each on 16 vCPUs (AMD EPYC).", "a reference gas, relaxed in r²SCAN+rVV10 in VASP, with its vibrations, 3 runs (2 to 4 atoms): 550 to 1,448 s each on 16 vCPUs (AMD EPYC).", "single points in r²SCAN and r²SCAN+rVV10 in VASP, with Bader charges by critic2, and r²SCAN's levels on the fine mesh, 8 runs (127 to 129 atoms): 2,952 to 12,758 s each on 32 vCPUs (AMD EPYC).", "a PBEsol single point in VASP, on the coarse mesh, 8 runs (127 to 129 atoms): 892 to 2,235 s each on 16 vCPUs (AMD EPYC, Intel Xeon).", "a RPBE single point in VASP, on the coarse mesh, 8 runs (127 to 129 atoms): 1,152 to 2,019 s each on 16 vCPUs (AMD EPYC, Intel Xeon).", "a search for forms and paths with the learned potential PET-OMat-S 1.0, which only proposes structures (129 atoms): 2,501 s on 8 vCPUs (Intel Xeon).", "a search for forms and paths with the learned potential PET-MAD-S 1.6, which only proposes structures (129 atoms): 4,427 s on 8 vCPUs (Intel Xeon).", "the choice of the next runs, with any further paths from the learned potential PET-OMat-S 1.0, 6 runs: 3 to 16 s each on 4 vCPUs (AMD EPYC, Intel Xeon).", "a r²SCAN single point in VASP, to screen a proposed structure, 56 runs (127 to 129 atoms): 616 to 1,573 s each on 16 vCPUs (AMD EPYC, Intel Xeon).", "a r²SCAN relaxation in VASP, with the guest's force constants, 8 runs (128 to 129 atoms): 2,726 to 6,594 s each on 32 vCPUs (AMD EPYC, Intel Xeon).", "a r²SCAN search for a saddle in VASP, with the guest's force constants and a descent to its ends, 2 runs (129 atoms): 2,505 to 6,873 s each on 32 vCPUs (AMD EPYC, Intel Xeon).", "a r²SCAN search for a saddle in VASP, from an elastic band, with the guest's force constants and a descent to its ends (129 atoms): 6,058 s on 32 vCPUs (AMD EPYC).", "PBEsol single points in VASP, with and without spin, 4 runs (128 to 129 atoms): 2,060 to 3,049 s each on 16 vCPUs (AMD EPYC).", "a search for single sites' forms with the learned potential PET-MAD-S 1.6, which only proposes structures, 2 runs (127 atoms): 446 to 506 s each on 4 vCPUs (Intel Xeon).", "a search for single sites' forms with the learned potential PET-OMat-S 1.0, which only proposes structures, 2 runs (127 atoms): 286 to 416 s each on 4 vCPUs (Intel Xeon).", "a r²SCAN relaxation in VASP, 2 runs (127 atoms): 3,131 to 4,666 s each on 32 vCPUs (Intel Xeon).", "a search for the guest's forms at a vacancy with the learned potential PET-OMat-S 1.0, which only proposes structures, 4 runs (128 atoms): 156 to 256 s each on 8 vCPUs (AMD EPYC).", "a search for the guest's forms at a vacancy with the learned potential PET-MAD-S 1.6, which only proposes structures, 2 runs (128 atoms): 169 to 175 s each on 8 vCPUs (Intel Xeon)."]}